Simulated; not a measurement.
{"formula": "YPt4Au8", "space_group": "I4/mmm", "property": "plasma frequency and Fermi velocity", "method": {"name": "r²SCAN", "program": "The DFT code and BoltzTraP2 26.3.1", "known_error": "In our tests on 28 metals, its plasma frequencies missed the measured ones by 13% in the median and were mostly too high, most of all in the magnets Fe and FeSn, at 1.7 and 2.6 times the measured."}, "notes": ["BoltzTraP2 interpolated the bands from 574 irreducible k-points. The sums over the Fermi surface are at 300 K, without spin–orbit coupling. The plasma frequency is Drude's, unscreened. All electrons are taken to have one mean free path λ, which isn't calculated. Correlations that make electrons heavier are left out."], "values": {"plasma_frequency_eV": 4.38, "rms_fermi_velocity_1e5_m_per_s": 6.11, "resistivity_times_mean_free_path_1e-16_ohm_m2": 17.3, "lowest_plasma_frequency_eV": 3.9, "highest_plasma_frequency_eV": 4.6, "resistivity_times_mean_free_path_along_best_axis_1e-16_ohm_m2": 16.1, "resistivity_times_mean_free_path_along_worst_axis_1e-16_ohm_m2": 20.5}, "structure": {"cell": {"a": 9.176, "c": 5.686}, "sites": [["Y", "2a", 0, 0, 0], ["Pt", "8f", 0.25, 0.25, 0.25], ["Au", "8i", 0.3259, 0, 0], ["Au", "8j", 0.2813, 0.5, 0]], "relaxed_in": "r²SCAN", "starting_structure": "a guess, made by putting other elements into a known structure and scaling its cell"}, "ground_state": {"method": "r²SCAN", "program": "dft", "energy_above_hull_meV_per_atom": 112, "magnetic_order": "none"}, "notes_on_the_results": {"notes": ["The plasma frequency is 4.60 eV in the ab plane and 3.90 along c, with a root mean square of 4.38. On their own k-mesh, these sums have 0.36 states per eV and atom at the Fermi level.", "The resistivity times λ is 16.1 × 10⁻¹⁶ Ω m² in the ab plane and 20.5 along c, with a harmonic mean of 17.3."]}, "run_times": {"this_property": ["r²SCAN single point with band energies (13 atoms, 180 k-points, bands at 42 k-points): 15 s on 4 vCPUs (AMD EPYC).", "r²SCAN single point with band energies, 6 runs (13 atoms, 180 k-points): from 8 s (bands at 94 k-points) to 1.9 min (bands at 320 k-points) on 16 vCPUs, summing to 4.6 min.", "BoltzTraP2, band interpolation and Boltzmann transport, 4 runs (13 atoms, 8 bands): from 7 s (94 irreducible k-points) to 9 s (236 irreducible k-points) on 4 vCPUs, summing to 32 s.", "Together these used 77 vCPU-minutes."]}}